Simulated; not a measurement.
{"series": "A monolayer of In₂Se₃, of α-In₂Se₃'s type", "what_changes": "the density of added electrons", "about": "These values are gathered from the members' own records, and the series may have further members that aren't given here. A pair of members is compared in the methods that have both. The methods disagree on it if two put it in opposite orders, each by more than any stated margin, and it's otherwise too close to tell if one is within that margin. Signs are counted likewise. A percentage is null where the mean size is within the margin. Agreement between methods doesn't show that they're right.", "quantities": [{"quantity": "the potential's step in the polar form, in mV", "methods_and_checks": ["Plane-wave PAW DFT in VASP, for free-standing layers with static nuclei, each in its method's own structure. Each layer's type of structure is assumed, and it may never have been made in that form. A step is the electrostatic potential in the vacuum above less that below. The top of the reversal is the highest point of the path by which every cell reverses at once, with the lattice held and with no field or carriers. The response to carriers wasn't checked against measurements in these layers. The atoms are held."], "members": [{"member": "−10×10¹³ electrons/cm²", "r²SCAN+rVV10": -1032.1, "PBEsol": -952.0, "PBEsol with spin–orbit coupling": -941.9, "LDA": -985.6}, {"member": "−3×10¹³ electrons/cm²", "r²SCAN+rVV10": -1263.4, "PBEsol": -1149.1, "PBEsol with spin–orbit coupling": -1138.4, "LDA": -1181.2}, {"member": "−1×10¹³ electrons/cm²", "r²SCAN+rVV10": -1329.2, "PBEsol": -1204.2, "PBEsol with spin–orbit coupling": -1196.2, "LDA": -1236.1}, {"member": "0×10¹³ electrons/cm²", "r²SCAN+rVV10": -1362.1, "PBEsol": -1231.4, "PBEsol with spin–orbit coupling": -1224.7, "LDA": -1263.2}, {"member": "+1×10¹³ electrons/cm²", "r²SCAN+rVV10": -1326.4, "PBEsol": -1200.1, "PBEsol with spin–orbit coupling": -1193.6, "LDA": -1231.9}, {"member": "+3×10¹³ electrons/cm²", "r²SCAN+rVV10": -1254.7, "PBEsol": -1136.5, "PBEsol with spin–orbit coupling": -1130.4, "LDA": -1167.9}], "agreement": {"margin": 0.5, "all methods": {"on_each_member's_sign": {"agree": 6, "disagree": 0}, "on_each_pair's_order": {"agree": 15, "disagree": 0}}, "PBEsol against r²SCAN+rVV10": {"on_each_member's_sign": {"agree": 6, "disagree": 0}, "on_each_pair's_order": {"agree": 15, "disagree": 0}, "mean_difference": 116.0, "mean_absolute_difference_as_percent_of_the_mean_size": 9.2, "mean_absolute_difference_in_changes_between_members_as_percent_of_their_mean_size": 15.3}, "PBEsol with spin–orbit coupling against r²SCAN+rVV10": {"on_each_member's_sign": {"agree": 6, "disagree": 0}, "on_each_pair's_order": {"agree": 15, "disagree": 0}, "mean_difference": 124.0, "mean_absolute_difference_as_percent_of_the_mean_size": 9.8, "mean_absolute_difference_in_changes_between_members_as_percent_of_their_mean_size": 13.9}, "LDA against r²SCAN+rVV10": {"on_each_member's_sign": {"agree": 6, "disagree": 0}, "on_each_pair's_order": {"agree": 15, "disagree": 0}, "mean_difference": 83.7, "mean_absolute_difference_as_percent_of_the_mean_size": 6.6, "mean_absolute_difference_in_changes_between_members_as_percent_of_their_mean_size": 15.8}}}, {"quantity": "the energy of the top of the reversal over the polar form, in meV per cell", "methods_and_checks": ["Plane-wave PAW DFT in VASP, for free-standing layers with static nuclei, each in its method's own structure. Each layer's type of structure is assumed, and it may never have been made in that form. A step is the electrostatic potential in the vacuum above less that below. The top of the reversal is the highest point of the path by which every cell reverses at once, with the lattice held and with no field or carriers. The response to carriers wasn't checked against measurements in these layers. The atoms are held."], "members": [{"member": "−10×10¹³ electrons/cm²", "r²SCAN+rVV10": 59.96, "PBEsol": 63.13, "LDA": 58.99}, {"member": "−3×10¹³ electrons/cm²", "r²SCAN+rVV10": 42.78, "PBEsol": 46.93, "LDA": 43.6}, {"member": "−1×10¹³ electrons/cm²", "r²SCAN+rVV10": 38.3, "PBEsol": 42.75, "LDA": 39.76}, {"member": "0×10¹³ electrons/cm²", "r²SCAN+rVV10": 36.19, "PBEsol": 40.78, "LDA": 37.98}, {"member": "+1×10¹³ electrons/cm²", "r²SCAN+rVV10": 37.29, "PBEsol": 42.0, "LDA": 39.12}, {"member": "+3×10¹³ electrons/cm²", "r²SCAN+rVV10": 37.32, "PBEsol": 42.72, "LDA": 39.65}], "agreement": {"margin": 0.05, "all methods": {"on_each_member's_sign": {"agree": 6, "disagree": 0}, "on_each_pair's_order": {"agree": 13, "disagree": 0, "too_close_to_tell": 2}}, "PBEsol against r²SCAN+rVV10": {"on_each_member's_sign": {"agree": 6, "disagree": 0}, "on_each_pair's_order": {"agree": 13, "disagree": 0, "too_close_to_tell": 2}, "mean_difference": 4.41, "mean_absolute_difference_as_percent_of_the_mean_size": 10.5, "mean_absolute_difference_in_changes_between_members_as_percent_of_their_mean_size": 9.5}, "LDA against r²SCAN+rVV10": {"on_each_member's_sign": {"agree": 6, "disagree": 0}, "on_each_pair's_order": {"agree": 14, "disagree": 0, "too_close_to_tell": 1}, "mean_difference": 1.21, "mean_absolute_difference_as_percent_of_the_mean_size": 3.7, "mean_absolute_difference_in_changes_between_members_as_percent_of_their_mean_size": 14.6}}}]}